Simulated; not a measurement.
{"formula": "TcOF3", "space_group": "P2_12_12_1", "property": "magnetic ground state among collinear orders", "method": {"name": "r²SCAN", "program": "dft", "known_error": "On insulators without a U in our tests, it told rightly whether a magnet has a net moment or is an antiferromagnet in 124 of 135, missed measured ordered moments by 0.4 μB on average, and gave an order to 9 of 22 that really have none. Its competing phases and elements may have used any of our builds. Put on one zero, their energies agreed within 0.13 meV per atom in nine of ten, but about one magnetic run in fifty ended in another state."}, "notes": ["The moments are spins alone, and a site's is that within a sphere whose radius is about 0.4 of its atom's shortest bond. That holds only a third to three quarters of a 4d or 5d ion's spin.", "A label such as F1 counts that element's sites, in the structure's order."], "caution": "Some of these results are doubtful; see the notes after them.", "structure": {"cell": {"a": 4.946, "b": 5.453, "c": 9.032}, "sites": [["Tc", "4a", 0.1468, 0.1244, 0.1427], ["O", "4a", 0.0111, 0.3861, 0.2469], ["F", "4a", 0.0307, 0.8796, 0.7445], ["F", "4a", 0.177, 0.6385, 0.4981], ["F", "4a", 0.2154, 0.1057, 0.5121]], "relaxed_in": "r²SCAN", "starting_structure": "a guess, made by putting other elements into another crystal's structure, and relaxing or resizing it with learned potentials"}, "values": {"magnetic_order": "antiferromagnetic", "kind_of_order_is_decided_in_this_method": true, "net_moment_μB_per_formula_unit": 0.0, "site_moments_μB": {"Tc": [1.0, -1.0, 0.63, -0.63], "O": [0.18, -0.18, 0.1, -0.1], "F1": [0.1, -0.1], "F3": [0.1, -0.1, 0.02, -0.02]}, "list_of_orders": [{"order": "the ground state's order (spins opposed in half of the Tc–Tc pairs at 3.62 Å, all at 3.82 Å and half at 4.82 Å)", "energy_meV_per_magnetic_atom": -119}, {"order": "spins opposed in half of the Tc–Tc pairs at 3.62 Å, half at 3.82 Å and 1/4 at 4.82 Å", "energy_meV_per_magnetic_atom": -116}, {"order": "spins opposed in half of the Tc–Tc pairs at 3.62 Å, half at 3.82 Å and 3/4 at 4.82 Å", "energy_meV_per_magnetic_atom": -114}, {"order": "spins opposed in half of the Tc–Tc pairs at 3.62 Å, half at 3.82 Å and half at 4.82 Å", "energy_meV_per_magnetic_atom": -114}, {"order": "parallel spins (0.4 μB on Tc)", "energy_meV_per_magnetic_atom": 0}, {"order": "spins opposed in all of the Tc–Tc pairs at 3.62 Å, half at 3.82 Å and 1/4 at 4.82 Å (0.5 μB on Tc)", "energy_meV_per_magnetic_atom": 24}]}, "ground_state": {"method": "r²SCAN", "program": "dft", "energy_above_hull_meV_per_atom": 10}, "notes_on_the_results": {"notes": ["By their coarse meshes of k-points, the list's energies can be several meV off.", "Spins are opposed in half of the Tc–Tc pairs at 3.65 Å and in all at 3.83 Å. The pairs that O bridges at over 140° are Tc–O–Tc at 3.65 Å (174°), half opposed.", "This is the lowest state found from 16 collinear starts. The list's distances and energies, per Tc, are from rougher runs with fewer k-points, on the structure relaxed from parallel spins. With the two compared states relaxed and with the full k-points, this state lies 99 meV per Tc below parallel spins. The list leaves out further states, from −110 up. In the list, the states at 0 and +24 are metals.", "In its magnetic order, a distortion strains the crystal by up to 0.3% and shifts atoms by up to 0.03 Å, which is averaged out in the structure that is given. Before that averaging, half of Tc has 2 O at 1.83 and 1.87 Å and half has 2 O at 1.80 and 1.81 Å.", "Without a U, the gap in r²SCAN of a compound with moments on an open d shell can be several times too narrow."]}}